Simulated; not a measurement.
{"property": "ideal shear strength", "host": "TaN", "host_structure": "WC-type", "load": "shear on (1 1 -2 0) along [0 0 0 1]", "series": ["Ideal strengths of WC-type TaN", "The ideal strength of WC-type crystals in shear on (1 1 -2 0) along [0 0 0 1]"], "definition": "The crystal's (1 1 -2 0) planes, whose normal is z, are sheared evenly towards [0 0 0 1], which is x, with its atoms and the other five stresses relaxed. The ideal strength is the first peak of the true stress against the engineering strain, along a path that keeps the cell's periodicity and the symmetry that the load leaves. It is an upper bound for a crystal with no defects, and real ones usually fail far below it.", "method": "r²SCAN, PBEsol and RPBE each relaxed the crystal and followed its own path, in VASP 6.6.1 (a patched build), in a cell of 2 atoms with 9,261 k-points and Methfessel–Paxton smearing of 0.2 eV. All values are from plane waves to 600 eV and the PAW datasets Ta_sv_GW and N_GW_new. Stresses were corrected for the basis's Pulay stress. An optimiser of ours relaxed whatever the load's symmetry leaves free, until what was left should change the stress by about 1% or 0.02 GPa, though a point, even the peak, can be some 6% high where the crystal is about to give way. The highest point was then nudged, within that symmetry, and relaxed again more tightly. A fall of under 2% or 0.12 GPa isn't counted as a peak. The peak is the highest calculated point, so its strain can be off by half a step, and its stress can be about 2% low. The runs had no spin, and at the highest stress a start from parallel moments found no lower state. r²SCAN's path was tested near its highest stress, and further back if it was unstable there. The test took the phonons by finite displacements (Phonopy), at the 16 wavevectors of a supercell of 32 atoms with 216 k-points, and long waves in every direction from the elastic constants under that stress. It misses instabilities at other wavevectors, and any that has healed by that strain. Wavevectors are in the conventional cell's reciprocal vectors. There is no spin–orbit coupling, zero-point motion or temperature.", "known_errors": "On the cases calculated so far, the main method missed its check against published measurements, most of them taken from abstracts or at second hand: a crystal's lowest limit in shear differed from the stress at an indenter's first pop-in by 38% (1.9 GPa) at the median of 22 crystals, and was the higher in 12, and the order was right in 83% of the pairs whose measurements differ by over 30%. In a sample of cases, a finer k-mesh with less smearing moved most peaks by under 1%, but several metals' by up to 7%. Where a curve pauses, the mesh can also decide whether that pause counts as the first peak, and so change the value severalfold. Single points in a second code, our DFT code, on the same structures gave most peak stresses within 2%, and all over 1 GPa within 6%. A metal's first slope is less certain than its peak. ", "peak_stress_GPa": {"r2SCAN": 37.7, "PBEsol": 36.7, "RPBE": 32.3}, "agreement": "The methods span 5.4 GPa, or 15% of their mean size.", "strain_at_the_peak_percent": {"r2SCAN": 24.5, "PBEsol": 23.0, "RPBE": 23.2}, "how_the_path_ends": {"r2SCAN, PBEsol and RPBE": "The stress passes through a smooth peak."}, "earlier_instability": "In r²SCAN the path becomes unstable at about 17.2% strain and 34.1 GPa, which is 90% of its highest stress, by a long elastic wave that runs along about (0, -1, 0) in x, y and z and moves the atoms along (0.8, 0, 0.6). Beyond that the crystal would leave this path. It may fail there, or turn into a less symmetric form that carries more, which wasn't followed.", "peak_stress_over_modulus_under_this_load_r2SCAN": 0.15, "unstrained_crystal": {"space_group": "P-6m2 (187)", "conventional_cell_to_which_the_indices_refer": {"r2SCAN": {"a_ang": 2.936, "c_ang": 2.885, "gamma": 120.0}, "PBEsol": {"a_ang": 2.925, "c_ang": 2.872, "gamma": 120.0}, "RPBE": {"a_ang": 2.964, "c_ang": 2.913, "gamma": 120.0}}, "modulus_under_this_load_from_the_elastic_constants_r2SCAN_GPa": 251, "the_same_from_a_parabola_through_the_path's_first_three_points_r2SCAN_GPa": 252, "structure_r2SCAN": {"cell_ang": [[0.0, 2.543, 1.468], [0.0, -2.543, 1.468], [2.885, 0.0, 0.0]], "atoms_ang": ["Ta 0.000 0.000 0.000", "N 1.442 -0.848 1.468"]}}, "path_r2SCAN": {"columns": ["strain_percent", "stress_GPa", "energy_meV_per_atom", "volume_change_percent", "strain_along_z_percent", "the_Ta–N_bond_that_stretches_most_ang"], "rows": ["0.0 | 0.0 | 0.0 | 0.0 | 0.0 | 2.226", "1.4 | 3.51 | 1.7 | 0.0 | 0.0 | 2.239", "3.5 | 8.7 | 10.3 | 0.1 | 0.1 | 2.261", "7.0 | 16.9 | 40.5 | 0.5 | 0.4 | 2.301", "10.5 | 24.1 | 88.7 | 1.0 | 0.9 | 2.345", "14.0 | 30.0 | 152.4 | 1.8 | 1.5 | 2.393", "17.5 | 34.5 | 228.1 | 2.7 | 2.3 | 2.443", "21.0 | 37.0 | 311.6 | 3.7 | 3.2 | 2.495", "24.5 | 37.7 | 398.8 | 4.9 | 4.3 | 2.549", "28.0 | 36.5 | 485.4 | 6.2 | 5.5 | 2.603"]}, "tests_of_stability_r2SCAN": {"columns": ["strain_percent", "lowest_phonon", "stiffness_of_the_softest_long_wave_GPa"], "rows": ["14.0 | 3.81 THz at q = (0, 0, 0.5) | 102.6", "17.5 | 2.02 THz at q = (0.5, -0.5, 0) | -10.0", "21.0 | 3.48i THz at q = (0.5, -0.5, 0) | -244.1"]}, "path_PBEsol_strain_percent_and_stress_GPa": "0.0 0.0; 1.4 3.56; 3.5 8.82; 7.0 17.1; 10.5 24.4; 14.0 30.1; 17.5 34.1; 21.0 36.2; 23.0 36.7; 24.5 36.5; 26.2 35.4; 28.0 33.4", "path_RPBE_strain_percent_and_stress_GPa": "0.0 0.0; 1.4 3.12; 3.5 7.73; 7.0 15.0; 10.5 21.3; 14.0 26.4; 17.5 30.0; 21.0 31.9; 23.2 32.3; 24.5 32.1; 26.2 31.4; 28.0 29.8", "at_the_highest_stress_r2SCAN": {"space_group": "C2 (5)", "stresses_xx_yy_zz_yz_xz_xy_GPa_tension_positive": [-0.03, -0.01, 0.01, 0.0, 37.7, 0.0], "bonds_in_the_cell_with_their_lengths_unstrained_and_here_ang": ["2 Ta–N: 2.23 to 2.55", "2 Ta–N: 2.23 to 2.17", "2 Ta–N: 2.23 to 2.10"], "structure": {"cell_ang": [[0.36, 2.526, 1.531], [0.36, -2.526, 1.531], [2.921, 0.0, 0.0]], "atoms_ang": ["Ta 0.000 0.037 0.000", "N 1.820 -0.879 1.531"]}}, "run_times": ["r²SCAN relaxation of the crystal, in VASP (2 atoms): 229 s on 16 vCPUs (AMD EPYC).", "r²SCAN relaxations along the path, in VASP, 2 runs (2 atoms): 1,207 to 1,233 s each on 16 vCPUs (AMD EPYC).", "r²SCAN single point at the peak, and a trial of moments, in VASP (2 atoms): 588 s on 16 vCPUs (AMD EPYC).", "r²SCAN phonons and stiffness of the unstrained crystal, in VASP (32 atoms): 5,324 s on 32 vCPUs (AMD EPYC).", "r²SCAN phonons and stiffness of the strained crystal, in VASP, 3 runs (32 atoms): 7,252 to 23,721 s each on 32 vCPUs (AMD EPYC).", "PBEsol relaxation of the crystal, in VASP (2 atoms): 56 s on 16 vCPUs (AMD EPYC).", "PBEsol relaxations along the path, in VASP (2 atoms): 1,409 s on 16 vCPUs (AMD EPYC).", "RPBE relaxation of the crystal, in VASP (2 atoms): 53 s on 16 vCPUs (AMD EPYC).", "RPBE relaxations along the path, in VASP (2 atoms): 1,402 s on 16 vCPUs (AMD EPYC)."]}